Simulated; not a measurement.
{"material": "Im-3m Mo(110) on Im-3 IrP₃(100)", "family": "metals on semiconductors and insulators", "design": {"substrate": "IrP3", "film": "Mo", "fit": 1}, "method": "One abrupt interface between two stoichiometric slabs in vacuum, at 0 K, with the film strained to the substrate. Indices are on the axes of each space group's standard setting. Each crystal was relaxed beforehand in r²SCAN+rVV10 in VASP. The learned potential PET-MAD ranked its faces and endings, and with D3 chose the arrangement, and but for magnetic metals and some other magnets set the film's thinning and inner displacements and each slab's far face, which DFT holds as they are. r²SCAN+rVV10 in our DFT code (PAW, 480 eV, dipole correction) relaxed up to 6 Å on each side of the interface, and the same atoms of each slab alone, for up to three pairs of endings. The values are those of the pair with the highest work of separation less the cost of its two cuts, which is the potential's less what the bare slabs gain in DFT. Band edges are those of the unstrained bulk crystals in HSE06, plus any spin–orbit shift from r²SCAN in VASP, lined up by the atoms' potentials in each slab's middle, and followed to the interface along any field there.", "check_against_measurements": {"summary": "The barriers were compared with published measurements on 249 pairs, whatever face was measured and with a pair's two barriers related by its measured gap, and were 0.45 eV off for electrons and 0.53 for holes (root mean square), with the largest misses on wide gaps. Their differences between two substrates under one metal beat predicting none, though for electrons only narrowly without the gaps of over 5 eV, but those between two metals on one substrate didn't: they were 0.44 eV off against 0.38, though 70% of those measured at 0.2 eV or more had the right sign. The works were compared with those of 62 pairs, mostly from liquid drops on ceramics or glass and then raised by 28% (the median by which the solid metals' calculated surface energies exceed their liquids' measured surface tensions), and were 0.76 J/m² too high on average, most of all on nitrides, SiC and diamond, and their differences were worse than predicting none (1.04 against 0.54 J/m²). The dipole is unchecked. Where two metals' barriers were calculated to differ by 0.65 eV or more, the measured difference was typically a third of that, so a ranking of metals is the calculation's, and may not hold in real contacts. The 25 electron barriers that were calculated at 0.6 eV or less, with 1.5 eV or more for holes, were 0.5 eV too low on average. About a fifth of the library was added after this comparison: most of its magnets, ordered alloys and semimetals, every crystal of over 24 atoms, and those with Pr, Nd or a noble gas. Eleven electron barriers with those metals, seven of them Cr's, were then 0.77 eV off, or 0.43 without Cr on BN, which was 2.2 eV too low. Three more were stopped unfinished.", "properties": {"electron barrier": {"bar": "missed, with an error in a change of substrate of 0.63 eV, against a bar of 0.40 and 1.31 for predicting no change", "least_change_taken_as_resolved": "0.65 eV"}, "hole barrier": {"bar": "missed, with an error in a change of substrate of 0.80 eV, against a bar of 0.40 and 1.71 for predicting no change", "least_change_taken_as_resolved": "0.8 eV"}}, "failed": {"a barrier's change between two metals on one substrate": "an error of 0.44 eV, against a bar of 0.40 and 0.38 for predicting no change", "work of separation": "an error in a change of 1.04 J/m², against a bar of 0.45 and 0.54 for predicting no change"}}, "warnings": ["Nothing tests how far the two crystals would react in time, or whether this interface could be grown. Other faces, endings or oxygen contents can give very different values."], "caution": "Some of these results are doubtful; see the notes after them.", "substrate": {"formula": "IrP3", "space_group": "Im-3", "lattice_lengths_A": [8.019, 8.019, 8.019], "face": "(100)", "cells_in_the_ending": 1, "outer_planes_before_relaxing": "P₂, P₄ at 1.1 Å, Ir₄ at 2.0 Å, P₄ at 2.9 Å (the cut goes through a plane of P₄, and leaves it partly filled, with P₂)", "on_the_relaxed_bare_face": "each element's outermost atom lies at a depth of 0.0 Å for P and 1.4 Å for Ir", "hse06_gap_eV": 0.7, "r2scan_rvv10_gap_without_spin_orbit_coupling_eV": 0.28, "spin_orbit_coupling_included": true, "bare_ionisation_energy_eV": 4.96, "bare_electron_affinity_eV": 4.26}, "film": {"formula": "Mo", "space_group": "Im-3m", "lattice_lengths_A": [3.149, 3.149, 3.149], "face": "(110)", "cells_in_the_ending": 1, "outer_planes_before_relaxing": "Mo, Mo at 2.2 Å", "note": "The lattice lengths are the unstrained crystal's, and the bare levels the strained film's.", "bare_work_function_eV": 4.67}, "fit": "9 cells of Mo(110) on 1 of IrP₃(100), with [1-1-1] along [001], in 64.3 Å² and 150 atoms; the film is strained by +4.0% and −2.0% in the plane and −0.9% along its normal", "values": {"electron_barrier_eV": 0.91, "hole_barrier_eV": -0.21, "work_of_separation_J_per_m2": 3.76, "shortest_distance_across_A": 2.32, "interface_dipole_eV": -0.5}, "standard_errors": {"electron_barrier_eV": 0.21, "hole_barrier_eV": 0.21, "interface_dipole_eV": 0.21}, "definitions": {"electron_barrier_eV": "The substrate's conduction edge less the Fermi level.", "hole_barrier_eV": "The Fermi level less the substrate's valence edge.", "work_of_separation_J_per_m2": "The energy to part the interface into two relaxed slabs, with the film still strained.", "shortest_distance_across_A": "The shortest distance between an atom of the substrate and one of the film.", "interface_dipole_eV": "How far joining raises the film's levels against the substrate's, from where a common vacuum level puts them.", "standard_errors": "Rough allowances for tied endings, a field in a slab, charge in r²SCAN's bands or a semimetal's gap on the k-mesh. They aren't statistical, and leave out the method's own error."}, "search": ["the learned potential PET-MAD, with D3's dispersion, relaxed 32 placings, and has a work of separation of 3.99 J/m² for this one", "IrP₃ ends, before relaxing and in one cell of its face, in P₂, P₄ at 1.1 Å, Ir₄ at 2.0 Å, P₄ at 2.9 Å (the cut goes through a plane of P₄, and leaves it partly filled, with P₂)"], "other_endings": [], "bonding": "shortest distance across 2.32 Å (Mo–P, the film's atom first); contacts within 1.17 times their covalent radii and 0.7 Å of both atoms' shortest: Mo–P 29.5 per nm² at 2.32–2.90 Å, Mo–Ir 4.7 per nm² at 2.98–3.11 Å", "structure": {"cell_A": [[8.019, 0.0, 0.0], [0.0, 8.019, 0.0], [0.0, 0.0, 50.4]], "symbols": "P P P P P P Ir Ir Ir Ir P P P P P P P P P P P P Ir Ir Ir Ir P P P P P P P P P P P P Ir Ir Ir Ir P P P P P P P P P P P P Ir Ir Ir Ir P P P P P P P P P P P P Ir Ir Ir Ir P P P P P P P P P P P P Ir Ir Ir Ir P P P P P P Mo Mo Mo Mo Mo Mo Mo Mo Mo Mo Mo Mo Mo Mo Mo Mo Mo Mo Mo Mo Mo Mo Mo Mo Mo Mo Mo Mo Mo Mo Mo Mo Mo Mo Mo Mo Mo Mo Mo Mo Mo Mo Mo Mo Mo Mo Mo Mo Mo Mo Mo Mo Mo Mo", "substrate_atoms": 96, "positions_from_the_learned_potential_A": [[8.01, 2.87, 7.58], [8.02, 5.14, 7.57], [2.93, 0.0, 8.24], [5.08, 0.0, 8.24], [4.0, 5.03, 8.49], [4.0, 2.99, 8.49], [1.95, 6.0, 9.01], [6.06, 2.01, 9.01], [6.06, 6.01, 9.02], [1.95, 2.02, 9.01], [8.02, 6.93, 9.85], [8.02, 1.09, 9.85], [1.13, 4.01, 9.88], [6.88, 4.01, 9.88], [2.89, 6.84, 10.96], [5.13, 1.18, 10.96], [5.13, 6.84, 10.96], [2.88, 1.18, 10.95], [6.85, 4.01, 12.11], [1.17, 4.01, 12.11], [0.0, 1.12, 12.17], [0.0, 6.91, 12.17], [6.01, 2.0, 12.98], [2.0, 6.01, 12.98], [2.0, 2.0, 12.98], [6.01, 6.01, 12.98], [4.01, 2.89, 13.81], [4.01, 5.12, 13.81], [5.18, 0.0, 13.87], [2.84, 0.0, 13.87], [6.9, 2.84, 14.98], [1.12, 5.18, 14.98], [1.12, 2.84, 14.98], [6.9, 5.18, 14.98], [2.84, 0.0, 16.1], [5.18, 0.0, 16.1], [4.01, 5.12, 16.15], [4.01, 2.89, 16.15], [2.0, 6.01, 16.99], [6.01, 2.0, 16.99], [6.01, 6.01, 16.99], [2.0, 2.0, 16.99], [0.0, 6.9, 17.82], [0.0, 1.12, 17.82], [1.17, 4.01, 17.88], [6.85, 4.01, 17.88], [2.89, 6.85, 18.99], [5.12, 1.17, 18.99], [5.12, 6.85, 18.99], [2.89, 1.17, 18.99], [6.85, 4.01, 20.11], [1.17, 4.01, 20.11], [0.0, 1.12, 20.16], [0.0, 6.9, 20.16], [6.01, 2.0, 21.0], [2.0, 6.01, 21.0], [2.0, 2.0, 21.0], [6.01, 6.01, 21.0], [4.01, 2.89, 21.83], [4.01, 5.12, 21.83], [5.18, 0.0, 21.89], [2.84, 0.0, 21.89], [6.9, 2.84, 23.0], [1.12, 5.18, 23.0], [1.12, 2.84, 23.0], [6.9, 5.18, 23.0], [2.84, 0.0, 24.12], [5.18, 0.0, 24.12], [4.01, 5.12, 24.17], [4.01, 2.89, 24.17], [2.0, 6.01, 25.01], [6.01, 2.0, 25.01], [6.01, 6.01, 25.01], [2.0, 2.0, 25.01], [8.02, 6.92, 25.75], [0.0, 1.13, 25.81], [1.17, 4.01, 25.88], [6.84, 4.0, 25.91], [2.89, 6.84, 27.02], [5.15, 1.2, 27.02], [5.12, 6.83, 27.02], [2.92, 1.18, 26.99], [6.83, 3.98, 28.16], [1.16, 4.02, 28.1], [8.01, 1.13, 28.17], [8.0, 6.98, 28.03], [6.0, 1.96, 28.99], [1.89, 6.07, 29.02], [2.02, 2.02, 28.96], [6.05, 6.05, 29.0], [4.07, 2.91, 29.81], [3.96, 5.11, 29.76], [5.13, 8.02, 29.95], [2.81, 0.03, 29.94], [7.97, 5.89, 30.41], [0.96, 3.1, 30.74], [0.09, 5.8, 42.83], [0.98, 7.13, 40.73], [0.09, 5.8, 38.52], [0.98, 7.14, 36.34], [0.11, 5.77, 34.08], [1.06, 7.27, 31.96], [0.98, 3.12, 42.83], [1.87, 4.46, 40.73], [0.98, 3.12, 38.52], [1.86, 4.46, 36.32], [0.97, 3.13, 34.02], [2.04, 4.84, 31.91], [5.43, 5.8, 42.83], [6.32, 7.13, 40.73], [5.43, 5.8, 38.52], [6.33, 7.12, 36.33], [5.48, 5.77, 34.13], [6.31, 7.02, 31.94], [6.32, 3.12, 42.83], [7.21, 4.46, 40.73], [6.32, 3.12, 38.52], [7.23, 4.45, 36.32], [6.31, 3.08, 34.15], [7.17, 4.28, 31.92], [7.21, 0.45, 42.83], [0.09, 1.78, 40.73], [7.22, 0.45, 38.52], [0.09, 1.8, 36.34], [7.19, 0.4, 34.15], [7.86, 1.53, 32.02], [2.76, 5.8, 42.83], [3.65, 7.13, 40.73], [2.76, 5.8, 38.52], [3.66, 7.14, 36.34], [2.78, 5.83, 34.18], [3.75, 7.23, 32.08], [3.65, 3.12, 42.83], [4.54, 4.46, 40.73], [3.65, 3.12, 38.52], [4.54, 4.45, 36.34], [3.63, 3.15, 34.1], [4.55, 4.45, 32.0], [4.54, 0.45, 42.83], [5.43, 1.78, 40.73], [4.54, 0.45, 38.52], [5.44, 1.8, 36.33], [4.53, 0.47, 34.12], [5.35, 1.79, 31.89], [1.87, 0.45, 42.83], [2.76, 1.78, 40.73], [1.87, 0.45, 38.52], [2.74, 1.8, 36.32], [1.86, 0.49, 34.14], [2.69, 1.85, 31.84]], "relaxed_positions_A": [[8.01, 2.87, 7.58], [8.02, 5.14, 7.57], [2.93, 0.0, 8.24], [5.08, 0.0, 8.24], [4.0, 5.03, 8.49], [4.0, 2.99, 8.49], [1.95, 6.0, 9.01], [6.06, 2.01, 9.01], [6.06, 6.01, 9.02], [1.95, 2.02, 9.01], [8.02, 6.93, 9.85], [8.02, 1.09, 9.85], [1.13, 4.01, 9.88], [6.88, 4.01, 9.88], [2.89, 6.84, 10.96], [5.13, 1.18, 10.96], [5.13, 6.84, 10.96], [2.88, 1.18, 10.95], [6.85, 4.01, 12.11], [1.17, 4.01, 12.11], [0.0, 1.12, 12.17], [0.0, 6.91, 12.17], [6.01, 2.0, 12.98], [2.0, 6.01, 12.98], [2.0, 2.0, 12.98], [6.01, 6.01, 12.98], [4.01, 2.89, 13.81], [4.01, 5.12, 13.81], [5.18, 0.0, 13.87], [2.84, 0.0, 13.87], [6.9, 2.84, 14.98], [1.12, 5.18, 14.98], [1.12, 2.84, 14.98], [6.9, 5.18, 14.98], [2.84, 0.0, 16.1], [5.18, 0.0, 16.1], [4.01, 5.12, 16.15], [4.01, 2.89, 16.15], [2.0, 6.01, 16.99], [6.01, 2.0, 16.99], [6.01, 6.01, 16.99], [2.0, 2.0, 16.99], [0.0, 6.9, 17.82], [0.0, 1.12, 17.82], [1.17, 4.01, 17.88], [6.85, 4.01, 17.88], [2.89, 6.85, 18.99], [5.12, 1.17, 18.99], [5.12, 6.85, 18.99], [2.89, 1.17, 18.99], [6.85, 4.01, 20.11], [1.17, 4.01, 20.11], [0.0, 1.12, 20.16], [0.0, 6.9, 20.16], [6.01, 2.0, 21.0], [2.0, 6.01, 21.0], [2.0, 2.0, 21.0], [6.01, 6.01, 21.0], [4.01, 2.89, 21.83], [4.01, 5.12, 21.83], [5.18, 0.0, 21.89], [2.84, 0.0, 21.89], [6.9, 2.84, 23.0], [1.12, 5.18, 23.0], [1.12, 2.84, 23.0], [6.9, 5.18, 23.0], [2.84, 0.0, 24.12], [5.18, 0.0, 24.12], [4.01, 5.12, 24.17], [4.01, 2.89, 24.17], [2.0, 6.01, 25.01], [6.01, 2.0, 25.01], [6.01, 6.01, 25.01], [2.0, 2.0, 25.01], [8.02, 6.92, 25.76], [-0.0, 1.13, 25.82], [1.16, 4.01, 25.9], [6.84, 4.01, 25.93], [2.89, 6.84, 27.03], [5.15, 1.18, 27.04], [5.13, 6.83, 27.03], [2.92, 1.16, 27.01], [6.85, 3.98, 28.2], [1.16, 4.03, 28.13], [8.02, 1.14, 28.16], [8.0, 6.96, 28.04], [6.02, 1.96, 29.01], [1.9, 6.06, 29.02], [2.03, 2.02, 28.97], [6.05, 6.05, 29.0], [4.08, 2.92, 29.84], [3.97, 5.1, 29.78], [5.17, 8.03, 30.01], [2.78, 0.03, 30.03], [8.0, 5.94, 30.49], [0.99, 3.15, 30.74], [0.12, 5.83, 42.9], [1.01, 7.17, 40.81], [0.12, 5.83, 38.6], [1.02, 7.18, 36.4], [0.13, 5.81, 34.16], [1.1, 7.36, 32.04], [1.01, 3.16, 42.9], [1.9, 4.49, 40.81], [1.01, 3.16, 38.6], [1.9, 4.49, 36.38], [0.99, 3.15, 34.12], [2.05, 4.9, 31.94], [5.47, 5.83, 42.9], [6.36, 7.17, 40.81], [5.47, 5.83, 38.6], [6.36, 7.16, 36.4], [5.51, 5.81, 34.2], [6.37, 7.02, 31.94], [6.36, 3.16, 42.9], [7.25, 4.49, 40.81], [6.36, 3.16, 38.6], [7.27, 4.49, 36.39], [6.33, 3.11, 34.2], [7.22, 4.31, 31.98], [7.25, 0.49, 42.9], [0.12, 1.82, 40.81], [7.25, 0.48, 38.6], [0.12, 1.83, 36.39], [7.22, 0.44, 34.21], [7.86, 1.57, 31.99], [2.79, 5.83, 42.9], [3.68, 7.17, 40.81], [2.79, 5.83, 38.6], [3.69, 7.16, 36.41], [2.81, 5.85, 34.22], [3.78, 7.29, 32.17], [3.68, 3.16, 42.9], [4.58, 4.49, 40.81], [3.69, 3.16, 38.6], [4.58, 4.49, 36.4], [3.66, 3.2, 34.16], [4.58, 4.51, 32.06], [4.58, 0.49, 42.9], [5.47, 1.82, 40.81], [4.58, 0.48, 38.6], [5.46, 1.84, 36.4], [4.56, 0.5, 34.21], [5.37, 1.86, 31.95], [1.9, 0.49, 42.9], [2.79, 1.82, 40.81], [1.9, 0.48, 38.6], [2.78, 1.83, 36.38], [1.9, 0.54, 34.22], [2.68, 1.9, 31.88]], "largest_force_eV_per_A": 0.077}, "notes_on_the_results": {"known_limit": "Against measurements of liquid metals on crystals with a gap, this method's works of separation did worse than predicting no change. They are those of ideal, clean faces, and can be many times the measured ones, above all on diamond, SiC and nitrides. ", "warnings": ["The slab of IrP₃ carries a field, by which its levels are put 0.13 eV lower at the interface than in its middle. The values are less sure for that.", "Alone, the slab of IrP₃ has states deep in its gap, as a face that isn't fully reconstructed does. Its bare levels, the dipole and the work may therefore be far from a real surface's, and so may the line-up where the crystals hardly bond.", "A negative barrier's size isn't reliable, since the edges were corrected after the charge had settled, and the k-mesh misses the band's extremum. It means that there is little or no barrier, and that the other is about the gap.", "The joined cell has rearranged, moving an atom of P in IrP₃ by 1.5 Å, and another search could end elsewhere.", "Alone, the slab of IrP₃ has rearranged, moving an atom of P by 1.3 Å. Its bare levels are that slab's, and the work is measured against it."]}, "run_times": ["structure search with the learned potential PET-MAD and D3 (150 atoms): 381 s on 16 vCPUs (AMD EPYC).", "r²SCAN+rVV10 potentials and edges of a bulk crystal in our DFT code (16 atoms): 5 s on 16 vCPUs (AMD EPYC).", "HSE06 band edges of a bulk crystal in our DFT code (16 atoms): 12 s on 16 vCPUs (AMD EPYC).", "r²SCAN+rVV10 relaxation of a slab in our DFT code, 3 runs (54 to 150 atoms): 22 to 244 s each on 16 vCPUs (Intel Xeon).", "r²SCAN+rVV10 single point of a slab in our DFT code, 3 runs (54 to 150 atoms): 20 to 260 s each on 16 vCPUs (Intel Xeon)."]}